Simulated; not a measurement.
{"material": "P-3m1 PtS₂(0001) on P-6m2 InSe(0001)", "family": "junctions of semiconductors and insulators", "design": {"substrate": "InSe P-6m2", "film": "PtS2", "fit": 1}, "method": "One abrupt interface between two stoichiometric slabs in vacuum, at 0 K, with the film strained to the substrate. Indices are on the axes of each space group's standard setting. Each crystal was relaxed beforehand in r²SCAN+rVV10 in VASP. The learned potential PET-MAD ranked its faces and endings, and with D3 chose the arrangement, and but for magnetic metals and some other magnets set the film's thinning and inner displacements and each slab's far face, which DFT holds as they are. r²SCAN+rVV10 in our DFT code (PAW, 480 eV, dipole correction) relaxed up to 6 Å on each side of the interface, and the same atoms of each slab alone, for up to three pairs of endings. The values are those of the pair with the highest work of separation less the cost of its two cuts, which is the potential's less what the bare slabs gain in DFT. Band edges are those of the unstrained bulk crystals in HSE06, plus any spin–orbit shift from r²SCAN in VASP, lined up by the atoms' potentials in each slab's middle, and followed to the interface along any field there.", "check_against_measurements": {"summary": "The valence offsets were compared with published measurements on 103 pairs, whatever face was measured, and the conduction offsets on 40, many of them derived from measured gaps. They were 0.91 and 0.93 eV off (root mean square). Half of the valence offsets were within 0.38 eV, but 19 missed by over 1 eV, and the worst by 3.9 eV. Sorted afterwards, those with a face that is said to be made neutral by a partly filled plane, or with a warning of a field, did no better than predicting no change, and those with a gap of over 6 eV were about 1.2 eV off. The work and the dipole are unchecked. About a fifth of the library was added after this comparison: most of its magnets, ordered alloys and semimetals, every crystal of over 24 atoms, and those with Pr, Nd or a noble gas.", "properties": {"valence offset": {"bar": "missed, with a mean error in a change of 0.92 eV, against a bar of 0.35 and 1.76 for predicting no change", "least_change_taken_as_resolved": "0.95 eV"}, "conduction offset": {"bar": "missed, with a mean error in a change of 0.70 eV, against a bar of 0.35 and 1.42 for predicting no change", "least_change_taken_as_resolved": "0.95 eV"}}}, "warnings": ["Nothing tests how far the two crystals would react in time, or whether this interface could be grown. Other faces, endings or oxygen contents can give very different values."], "substrate": {"formula": "InSe", "space_group": "P-6m2", "lattice_lengths_A": [4.026, 4.026, 16.891], "face": "(0001)", "cells_in_the_ending": 1, "outer_planes_before_relaxing": "Se, In at 1.3 Å", "on_the_relaxed_bare_face": "each element's outermost atom lies at a depth of 0.0 Å for Se and 1.3 Å for In", "hse06_gap_eV": 1.1, "r2scan_rvv10_gap_without_spin_orbit_coupling_eV": 0.79, "spin_orbit_coupling_included": true, "bare_ionisation_energy_eV": 5.66, "bare_electron_affinity_eV": 4.56}, "film": {"formula": "PtS2", "space_group": "P-3m1", "lattice_lengths_A": [3.556, 3.556, 5.094], "face": "(0001)", "cells_in_the_ending": 1, "outer_planes_before_relaxing": "S, Pt at 1.2 Å, S at 2.5 Å", "on_the_relaxed_bare_face": "each element's outermost atom lies at a depth of 0.0 Å for S and 1.3 Å for Pt", "note": "The lattice lengths are the unstrained crystal's, and the bare levels the strained film's.", "hse06_gap_eV": 1.2, "r2scan_rvv10_gap_without_spin_orbit_coupling_eV": 0.73, "spin_orbit_coupling_included": true, "bare_ionisation_energy_eV": 5.94, "bare_electron_affinity_eV": 4.74}, "fit": "4 cells of PtS₂(0001) on 3 of InSe(0001), with [2-1-10] along [1-100], in 42.1 Å² and 108 atoms; the film is strained by −2.0% and −2.0% in the plane and +3.0% along its normal", "values": {"valence_offset_eV": -0.22, "conduction_offset_eV": -0.12, "work_of_separation_J_per_m2": 0.24, "shortest_distance_across_A": 3.45, "interface_dipole_eV": 0.06, "alignment": "between types I and II, as the two conduction edges are nearly level"}, "standard_errors": {}, "definitions": {"valence_offset_eV": "The film's valence edge less the substrate's.", "conduction_offset_eV": "The film's conduction edge less the substrate's.", "work_of_separation_J_per_m2": "The energy to part the interface into two relaxed slabs, with the film still strained.", "shortest_distance_across_A": "The shortest distance between an atom of the substrate and one of the film.", "interface_dipole_eV": "How far joining raises the film's levels against the substrate's, from where a common vacuum level puts them."}, "search": ["the learned potential PET-MAD, with D3's dispersion, relaxed 32 placings, and has a work of separation of 0.28 J/m² for this one", "InSe ends, before relaxing and in one cell of its face, in Se, In at 1.3 Å", "PtS₂ ends, before relaxing and in one cell of its face, in S, Pt at 1.2 Å, S at 2.5 Å"], "other_endings": [], "bonding": "shortest distance across 3.45 Å (S–Se, the film's atom first); contacts within 1.17 times their covalent radii and 0.7 Å of both atoms' shortest: none", "structure": {"cell_A": [[0.0, 6.973, 0.0], [-6.039, -3.487, 0.0], [0.0, 0.0, 71.68]], "symbols": "Se In In Se Se In In Se Se In In Se Se In In Se Se In In Se Se In In Se Se In In Se Se In In Se Se In In Se Se In In Se Se In In Se Se In In Se S Pt S S Pt S S Pt S S Pt S S Pt S S Pt S S Pt S S Pt S S Pt S S Pt S S Pt S S Pt S S Pt S S Pt S S Pt S S Pt S S Pt S S Pt S S Pt S S Pt S", "substrate_atoms": 48, "positions_from_the_learned_potential_A": [[-4.02, 0.01, 7.16], [-4.02, 2.33, 8.43], [-4.03, 2.32, 11.22], [-4.03, -0.0, 12.49], [-2.01, 1.16, 15.61], [-4.03, -0.0, 16.88], [-4.03, -0.0, 19.67], [-2.01, 1.16, 20.93], [-4.03, -0.0, 24.06], [-4.03, 2.32, 25.32], [-4.03, 2.32, 28.11], [-4.03, -0.0, 29.38], [-2.01, 1.16, 32.5], [-4.03, -0.0, 33.76], [-4.02, -0.02, 36.55], [-2.04, 1.15, 37.83], [-6.03, -3.48, 7.16], [-6.03, -1.16, 8.43], [0.0, 2.32, 11.22], [0.0, 0.0, 12.49], [-4.03, -2.32, 15.61], [0.0, 0.0, 16.88], [0.0, 0.0, 19.67], [-4.03, -2.32, 20.93], [0.0, 0.0, 24.06], [0.0, 2.32, 25.32], [0.0, 2.32, 28.11], [0.0, 0.0, 29.38], [-4.03, -2.32, 32.5], [-6.04, -3.48, 33.77], [-0.0, 0.01, 36.57], [-4.03, -2.32, 37.84], [-2.01, 3.49, 7.16], [-2.01, -1.16, 8.43], [-2.01, 5.81, 11.22], [-2.01, 3.49, 12.49], [0.0, 4.65, 15.61], [-2.01, 3.49, 16.88], [-2.01, 3.49, 19.67], [0.0, 4.65, 20.93], [-2.01, 3.49, 24.06], [-2.01, 5.81, 25.32], [-2.01, 5.81, 28.11], [-2.01, 3.49, 29.38], [0.0, 4.65, 32.5], [-2.01, 3.49, 33.78], [-2.03, 3.48, 36.58], [-6.02, 1.15, 37.8], [-2.98, 1.15, 64.52], [-4.99, 1.15, 63.24], [-3.99, 2.89, 61.99], [-2.98, 1.16, 59.3], [-4.99, 1.16, 58.04], [-3.99, 2.9, 56.77], [-2.98, 1.16, 54.06], [-4.99, 1.16, 52.79], [-3.99, 2.9, 51.52], [-2.98, 1.16, 48.81], [-4.99, 1.16, 47.55], [-3.99, 2.9, 46.28], [-2.99, 1.15, 43.58], [-5.0, 1.15, 42.32], [-3.99, 2.89, 41.04], [-2.98, 4.64, 64.52], [-4.99, -2.34, 63.24], [-3.99, -0.59, 61.99], [-2.98, 4.64, 59.3], [-4.99, -2.33, 58.04], [-3.99, -0.59, 56.77], [-2.98, 4.64, 54.06], [-4.99, -2.33, 52.79], [-3.99, -0.59, 51.52], [-2.98, 4.64, 48.81], [-4.99, -2.33, 47.55], [-3.99, -0.59, 46.28], [-2.98, 4.64, 43.58], [-4.99, -2.34, 42.32], [-3.99, -0.59, 41.04], [-6.0, -0.59, 64.52], [-1.98, 2.89, 63.24], [-0.97, 4.64, 61.99], [-6.0, -0.59, 59.3], [-1.97, 2.9, 58.04], [-0.97, 4.64, 56.77], [-6.0, -0.59, 54.06], [-1.97, 2.9, 52.79], [-0.97, 4.64, 51.52], [-6.0, -0.59, 48.81], [-1.97, 2.9, 47.55], [-0.97, 4.64, 46.28], [-6.0, -0.6, 43.58], [-1.98, 2.89, 42.33], [-0.99, 4.64, 41.06], [-6.0, 2.89, 64.52], [-1.98, -0.59, 63.24], [-0.97, 1.15, 61.99], [-6.0, 2.9, 59.3], [-1.97, -0.59, 58.04], [-0.97, 1.16, 56.77], [-6.0, 2.9, 54.06], [-1.97, -0.59, 52.79], [-0.97, 1.16, 51.52], [-6.0, 2.9, 48.81], [-1.97, -0.59, 47.55], [-0.97, 1.16, 46.28], [-6.0, 2.89, 43.58], [-1.98, -0.59, 42.33], [-0.95, 1.15, 41.06]], "relaxed_positions_A": [[-4.02, 0.01, 7.16], [-4.02, 2.33, 8.43], [-4.03, 2.32, 11.22], [-4.03, 0.0, 12.49], [-2.01, 1.16, 15.61], [-4.03, 0.0, 16.88], [-4.03, 0.0, 19.67], [-2.01, 1.16, 20.93], [-4.03, 0.0, 24.06], [-4.03, 2.32, 25.32], [-4.03, 2.32, 28.11], [-4.03, 0.0, 29.38], [-2.01, 1.16, 32.5], [-4.03, -0.0, 33.75], [-4.03, -0.01, 36.53], [-2.03, 1.15, 37.8], [-6.03, -3.48, 7.16], [-6.03, -1.16, 8.43], [0.0, 2.32, 11.22], [0.0, 0.0, 12.49], [-4.03, -2.32, 15.61], [0.0, 0.0, 16.88], [0.0, 0.0, 19.67], [-4.03, -2.32, 20.93], [0.0, 0.0, 24.06], [0.0, 2.32, 25.32], [0.0, 2.32, 28.11], [0.0, 0.0, 29.38], [-4.03, -2.32, 32.5], [-6.04, -3.49, 33.77], [0.0, 0.0, 36.55], [-4.03, -2.32, 37.82], [-2.01, 3.49, 7.16], [-2.01, -1.16, 8.43], [-2.01, 5.81, 11.22], [-2.01, 3.49, 12.49], [0.0, 4.65, 15.61], [-2.01, 3.49, 16.88], [-2.01, 3.49, 19.67], [0.0, 4.65, 20.93], [-2.01, 3.49, 24.06], [-2.01, 5.81, 25.32], [-2.01, 5.81, 28.11], [-2.01, 3.49, 29.38], [0.0, 4.65, 32.5], [-2.01, 3.49, 33.77], [-2.02, 3.49, 36.55], [-6.02, 1.15, 37.79], [-2.98, 1.15, 64.6], [-5.0, 1.15, 63.32], [-3.99, 2.89, 62.07], [-2.98, 1.15, 59.38], [-5.0, 1.15, 58.11], [-3.99, 2.9, 56.85], [-2.98, 1.15, 54.14], [-5.0, 1.15, 52.87], [-3.99, 2.9, 51.6], [-2.98, 1.15, 48.89], [-5.0, 1.15, 47.62], [-3.99, 2.9, 46.36], [-2.99, 1.15, 43.61], [-5.0, 1.15, 42.35], [-3.99, 2.89, 41.07], [-2.98, 4.63, 64.6], [-5.0, -2.34, 63.32], [-3.99, -0.6, 62.07], [-2.98, 4.64, 59.38], [-5.0, -2.33, 58.11], [-3.99, -0.59, 56.85], [-2.98, 4.64, 54.14], [-5.0, -2.33, 52.87], [-3.99, -0.59, 51.6], [-2.98, 4.64, 48.89], [-5.0, -2.33, 47.62], [-3.99, -0.59, 46.36], [-2.98, 4.64, 43.61], [-4.99, -2.33, 42.35], [-3.99, -0.59, 41.08], [-6.0, -0.6, 64.6], [-1.98, 2.89, 63.32], [-0.97, 4.63, 62.07], [-6.0, -0.59, 59.38], [-1.98, 2.9, 58.11], [-0.97, 4.64, 56.85], [-6.0, -0.59, 54.14], [-1.98, 2.9, 52.87], [-0.97, 4.64, 51.6], [-6.0, -0.59, 48.89], [-1.98, 2.9, 47.62], [-0.97, 4.64, 46.36], [-6.01, -0.59, 43.61], [-1.98, 2.89, 42.35], [-0.99, 4.64, 41.09], [-6.0, 2.89, 64.6], [-1.98, -0.6, 63.32], [-0.97, 1.15, 62.07], [-6.0, 2.9, 59.38], [-1.98, -0.59, 58.11], [-0.97, 1.15, 56.85], [-6.0, 2.9, 54.14], [-1.98, -0.59, 52.87], [-0.97, 1.15, 51.6], [-6.0, 2.9, 48.89], [-1.98, -0.59, 47.62], [-0.97, 1.15, 46.36], [-6.0, 2.9, 43.61], [-1.98, -0.59, 42.35], [-0.96, 1.15, 41.09]], "largest_force_eV_per_A": 0.02}, "run_times": ["structure search with the learned potential PET-MAD and D3 (108 atoms): 154 s on 16 vCPUs (AMD EPYC).", "r²SCAN+rVV10 potentials and edges of a bulk crystal in our DFT code, 2 runs (3 to 8 atoms): 4 to 7 s each on 16 vCPUs (AMD EPYC).", "HSE06 band edges of a bulk crystal in our DFT code, 2 runs (3 to 8 atoms): 6 to 10 s each on 16 vCPUs (AMD EPYC, Intel Xeon).", "r²SCAN+rVV10 relaxation of a slab in our DFT code, 3 runs (48 to 108 atoms): 73 to 378 s each on 16 vCPUs (Intel Xeon).", "r²SCAN+rVV10 single point of a slab in our DFT code, 3 runs (48 to 108 atoms): 52 to 321 s each on 16 vCPUs (Intel Xeon)."]}